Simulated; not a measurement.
{"formula": "BaSr17", "space_group": "C2/m", "property": "orbital make-up of the electronic states", "method": {"name": "r²SCAN, with Löwdin's projections of the states", "program": "our DFT code", "known_error": "In our tests on 61 crystals, our DFT code and VASP agreed within 0.05 eV on a centre and 1 point on a share nine times in ten, but another choice of orbitals often changes a share by 10 to 60% of itself, and typically moves a centre by 0.1 eV, or by 0.3 for an early metal's d and 0.7 for a metal's p."}, "notes": ["Our DFT code projects the states on free atoms' orbitals, made orthogonal by Löwdin's method, and our own script averages over energy, so counts and shares are approximate."], "caution": "The crystal's structure or ground state is in some doubt; see the notes after the results.", "structure": {"cell": {"a": 7.463, "b": 12.929, "c": 21.725, "beta": 96.57}, "sites": [["Ba", "2a", 0, 0, 0], ["Sr", "2d", 0, 0.5, 0.5], ["Sr", "4g", 0, 0.3333, 0], ["Sr", "4h", 0, 0.1665, 0.5], ["Sr", "4i", 0.1109, 0, 0.3333], ["Sr", "4i", 0.2807, 0, 0.8328], ["Sr", "8j", 0.1111, 0.3333, 0.334], ["Sr", "8j", 0.2231, 0.1679, 0.1672]], "relaxed_in": "r²SCAN", "starting_structure": "a guess, made by putting other elements into another crystal's structure, and relaxing or resizing it with learned potentials"}, "values": {"filled_shells": null, "shares_at_the_fermi_level_percent": null}, "ground_state": {"method": "r²SCAN", "program": "our DFT code", "energy_above_hull_meV_per_atom": 0, "magnetic_order": "antiferromagnetic"}, "notes_on_the_results": {"notes": ["A run for this analysis departs from the ground state's: the energy differs by over 25 meV per atom and a moment differs by 0.25 μB. So one of the two isn't converged, or they are in different states. For that reason its figures, which follow, don't count as the crystal's values. Filled states per atom, of the shells that this analysis covers, with their centre, and in brackets their mean energies around the 10% and the 90% mark: Ba 5p, 6.0 electrons at −14.69 eV (−14.72 to −14.65). Energies are from the Fermi level, and states are counted down to −17 eV. A shell may have gaps between its marks, and a little weight in a distant band can pull either one far out.", "A run for this analysis departs from the ground state's: the energy differs by over 25 meV per atom and a moment differs by 0.25 μB. So one of the two isn't converged, or they are in different states. For that reason its figures, which follow, don't count as the crystal's values. States at the Fermi level, per eV and per atom of each element: Ba 5d 0.861 and Sr 4d 0.696. So the states there are 5% Ba 5d, 73% Sr 4d and 21% in other orbitals. The d shells of Ba and Sr are wide enough to take in part of their neighbours' states, so their shares can be too high. All the states, of both spins, per eV and atom: 0.898 at the Fermi level. Below it they average 1.019 over 0.3 eV and 0.863 over 1.5 eV, and above it 1.521 and 1.806. Within 1.5 eV of the Fermi level, and averaged over about 0.1 eV, that density is highest (2.22) at +0.50 eV. It is lowest (0.59) at the lower end of that range.", "The remaining notes are on the crystal's structure and ground state.", "DFT often gives a metal weak moments that the real one lacks, so this one's may not be real."]}, "run_times": {"this_property": ["Our DFT code, r²SCAN single point with density of states, 8 runs (36 atoms, 300-point k-mesh for the density of states, spin-polarised): from 26 min (108 k-points) to 1.7 h (243 k-points) on 32 vCPUs, summing to 7.0 h.", "Of these, the runs added for the analysis of the shells (methods run: r²SCAN) used 108 vCPU-hours.", "Of these, the runs added for the analysis of the Fermi level (methods run: r²SCAN) used 118 vCPU-hours.", "A calculation may also rest on runs that weren't added for it."]}}